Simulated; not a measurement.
{"formula": "Rh5CuIn4", "space_group": "P4/mmm", "property": "plasma frequency and Fermi velocity", "method": {"name": "r²SCAN", "program": "The DFT code and BoltzTraP2 26.3.1", "known_error": "In our tests on 28 metals, its plasma frequencies missed the measured ones by 13% in the median and were mostly too high, most of all in the magnets Fe and FeSn, at 1.7 and 2.6 times the measured."}, "notes": ["BoltzTraP2 interpolated the bands from 2079 irreducible k-points. The sums over the Fermi surface are at 300 K, without spin–orbit coupling. The plasma frequency is Drude's, unscreened. All electrons are taken to have one mean free path λ, which isn't calculated. Correlations that make electrons heavier are left out."], "caution": "The crystal's structure or ground state is in some doubt; see the notes after the results.", "values": {"plasma_frequency_eV": 3.75, "rms_fermi_velocity_1e5_m_per_s": 4.55, "resistivity_times_mean_free_path_1e-16_ohm_m2": 18.5, "lowest_plasma_frequency_eV": 2.87, "highest_plasma_frequency_eV": 4.13, "resistivity_times_mean_free_path_along_best_axis_1e-16_ohm_m2": 15.3, "resistivity_times_mean_free_path_along_worst_axis_1e-16_ohm_m2": 32.3}, "structure": {"cell": {"a": 3.178, "c": 15.543}, "sites": [["Rh", "1a", 0, 0, 0], ["Rh", "2g", 0, 0, 0.2061], ["Rh", "2g", 0, 0, 0.4117], ["Cu", "1d", 0.5, 0.5, 0.5], ["In", "2h", 0.5, 0.5, 0.1044], ["In", "2h", 0.5, 0.5, 0.3145]], "relaxed_in": "r²SCAN", "starting_structure": "a guess, made by putting other elements into a known structure and scaling its cell"}, "ground_state": {"method": "r²SCAN", "program": "dft", "energy_above_hull_meV_per_atom": 24, "magnetic_order": "none"}, "notes_on_the_results": {"notes": ["The plasma frequency is 4.13 eV in the ab plane and 2.87 along c, with a root mean square of 3.75. On their own k-mesh, these sums have 0.41 states per eV and atom at the Fermi level.", "The resistivity times λ is 15.3 × 10⁻¹⁶ Ω m² in the ab plane and 32.3 along c, with a harmonic mean of 18.5.", "The remaining notes are on the crystal's structure and ground state.", "The crystal's relaxation moved far from the starting structure."]}, "run_times": {"this_property": ["r²SCAN single point with band energies (10 atoms, 288 k-points, bands at 63 k-points): 34 s on 4 vCPUs (Intel Xeon).", "r²SCAN single point with band energies, 9 runs (10 atoms, 288 k-points): from 11 s (bands at 144 k-points) to 52 s (bands at 1,040 k-points) on 16 vCPUs, summing to 3.9 min.", "BoltzTraP2, band interpolation and Boltzmann transport, 5 runs (10 atoms): from 7 s (12 bands, 63 irreducible k-points) to 43 s (14 bands, 2,079 irreducible k-points) on 4 vCPUs (AMD EPYC), summing to 84 s.", "Together these used 70 vCPU-minutes."]}}